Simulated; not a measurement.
{"formula": "ScHf3Ge4", "space_group": "Pm", "property": "orbital make-up of the electronic states", "method": {"name": "r²SCAN, with Löwdin's projections of the states", "program": "our DFT code", "known_error": "In our tests on 61 crystals, our DFT code and VASP agreed within 0.05 eV on a centre and 1 point on a share nine times in ten, but another choice of orbitals often changes a share by 10 to 60% of itself, and typically moves a centre by 0.1 eV, or by 0.3 for an early metal's d and 0.7 for a metal's p."}, "notes": ["Our DFT code projects the states on free atoms' orbitals, made orthogonal by Löwdin's method, and our own script averages over energy, so counts and shares are approximate.", "A shell's centre is the mean energy of the middle 80% of its filled states, over all its element's atoms, and its marks are the means around their 10% and 90% points. Its count includes its share of the bonds, so a formally empty shell has one too.", "Energies are from the Fermi level, and states are counted down to −17 eV. A shell may have gaps between its marks, so its centre is a mean and needn't be a level. Weight in a distant band can pull a mark far out, and the centre too.", "Densities of states are of both spins, and are converged to about 5%, except beside narrow peaks and in dips. Those at the Fermi level are averaged over about 0.1 eV, so beside a steep edge they take in its tail.", "The rest of the states lies in shells that aren't named, such as most elements' outer s, or in no orbital, as between the atoms. Most metals' empty p shells aren't projected on, so their neighbours' counts and shares take in part of that weight.", "The d shell of Sc is wide enough to take in part of the neighbours' states, so its weight in the filled states and at the Fermi level can be too high.", "These states are calculated without spin–orbit coupling, which would split Hf 5d."], "values": {"filled_shells": {"Sc 3d": {"electrons_per_atom": 2.0, "centre_eV": -2.05, "lower_mark_eV": -6.6, "upper_mark_eV": -0.4}, "Hf 5d": {"electrons_per_atom": 3.2, "centre_eV": -2.54, "lower_mark_eV": -7.5, "upper_mark_eV": -0.5}, "Ge 4s": {"electrons_per_atom": 1.3, "centre_eV": -9.43, "lower_mark_eV": -11.6, "upper_mark_eV": -5.5}, "Ge 4p": {"electrons_per_atom": 2.9, "centre_eV": -3.57, "lower_mark_eV": -7.3, "upper_mark_eV": -1.4}}, "states_at_the_fermi_level_per_eV_per_atom": 0.43, "mean_states_per_eV_per_atom_in_ranges_from_the_fermi_level": {"−1.5 to 0 eV": 0.48, "−0.3 to 0 eV": 0.41, "0 to 0.3 eV": 0.35, "0 to 1.5 eV": 0.39}, "shares_at_the_fermi_level_percent": {"Hf 5d": 58, "Sc 3d": 18, "Ge 4p": 16, "Ge 4s": 2, "the rest": 6}, "states_at_the_fermi_level_per_eV_per_atom_of_its_element": {"Sc 3d": 0.63, "Hf 5d": 0.67, "Ge 4s": 0.019, "Ge 4p": 0.14}}, "structure": {"cell": {"a": 5.353, "b": 3.883, "c": 7.059, "beta": 90.31}, "sites": [["Sc", "1a", 0, 0, 0], ["Hf", "1a", 0.2341, 0, 0.5018], ["Hf", "1b", 0.4956, 0.5, 0.1447], ["Hf", "1b", 0.7307, 0.5, 0.6404], ["Ge", "1a", 0.5259, 0, 0.8696], ["Ge", "1a", 0.7082, 0, 0.3704], ["Ge", "1b", 0.0197, 0.5, 0.2732], ["Ge", "1b", 0.2069, 0.5, 0.7752]], "relaxed_in": "r²SCAN", "starting_structure": "a guess, made by putting other elements into another crystal's structure, and relaxing or resizing it with learned potentials"}, "ground_state": {"method": "r²SCAN", "program": "our DFT code", "energy_above_hull_meV_per_atom": 9, "magnetic_order": "none"}, "notes_on_the_results": {"notes": ["Within 1.5 eV of the Fermi level the density of states, per eV and atom and averaged over about 0.1 eV, is highest (0.73) at the lower end of that range. Within 1.5 eV of the Fermi level it is lowest (0.14) at +0.40 eV."]}, "run_times": {"this_property": ["Our DFT code, r²SCAN single point with density of states (8 atoms, 315 k-points, 2,040-point k-mesh for the density of states): 83 s on 16 vCPUs (AMD EPYC)."]}}